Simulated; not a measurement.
{"formula": "Sc7Cu2Se2", "space_group": "Imm2", "property": "plasma frequency and Fermi velocity", "method": {"name": "r²SCAN", "program": "The DFT code and BoltzTraP2 26.3.1", "known_error": "In our tests on 28 metals, its plasma frequencies missed the measured ones by 13% in the median and were mostly too high, most of all in the magnets Fe and FeSn, at 1.7 and 2.6 times the measured."}, "notes": ["BoltzTraP2 interpolated the bands from 457 irreducible k-points. The sums over the Fermi surface are at 300 K, without spin–orbit coupling. The plasma frequency is Drude's, unscreened. All electrons are taken to have one mean free path λ, which isn't calculated. Correlations that make electrons heavier are left out.", "These are the figures of the magnetic order that is given, and can change much with that order."], "caution": "The crystal's structure or ground state is in some doubt; see the notes after the results.", "values": {"plasma_frequency_eV": 2.16, "rms_fermi_velocity_1e5_m_per_s": 2.28, "resistivity_times_mean_free_path_1e-16_ohm_m2": 26.4, "lowest_plasma_frequency_eV": 1.01, "highest_plasma_frequency_eV": 3.41, "resistivity_times_mean_free_path_along_best_axis_1e-16_ohm_m2": 11.2, "resistivity_times_mean_free_path_along_worst_axis_1e-16_ohm_m2": 90.5, "spin_polarisation_of_current_percent": 18}, "structure": {"cell": {"a": 3.673, "b": 13.829, "c": 8.764}, "sites": [["Sc", "2a", 0, 0, 0], ["Sc", "4d", 0, 0.1216, 0.4084], ["Sc", "4d", 0, 0.3157, 0.6187], ["Sc", "4d", 0, 0.3626, 0.2539], ["Cu", "4d", 0, 0.2361, 0.9231], ["Se", "2a", 0, 0, 0.6602], ["Se", "2b", 0, 0.5, 0.7543]], "relaxed_in": "r²SCAN", "starting_structure": "a guess, made by putting other elements into another crystal's structure, and relaxing or resizing it with learned potentials"}, "ground_state": {"method": "r²SCAN", "program": "dft", "energy_above_hull_meV_per_atom": 7, "magnetic_order": "ferromagnetic", "kind_of_order_is_decided_in_this_method": false}, "notes_on_the_results": {"notes": ["The plasma frequency is 3.41 eV along a, 1.13 along b and 1.01 along c, with a root mean square of 2.16.", "The resistivity times λ is 11.2 × 10⁻¹⁶ Ω m² along a, 75.8 along b and 90.5 along c, with a harmonic mean of 26.4.", "The mean plasma frequency is 1.65 eV for the majority spin and 1.38 eV for the minority spin, which add in squares. In these sums the two spins have 0.43 and 0.26 states per eV and atom, with root-mean-square velocities of 2.21 and 2.39 × 10⁵ m/s. With one relaxation time, the current's spin polarisation is 18%, in favour of the majority spin.", "The remaining notes are on the crystal's structure and ground state.", "The magnetic order is undecided, since the lowest states are too close to rank with confidence. DFT often gives a metal weak moments that the real one lacks, so this one's may not be real."]}, "run_times": {"this_property": ["r²SCAN single point with band energies, 5 runs (11 atoms, 540 k-points, spin-polarised): from 77 s (bands at 181 k-points) to 1.9 min (bands at 320 k-points) on 16 vCPUs (AMD EPYC), summing to 8.0 min.", "BoltzTraP2, band interpolation and Boltzmann transport, 3 runs (11 atoms, 17 bands): from 5 s (76 irreducible k-points) to 5 s (457 irreducible k-points) on 4 vCPUs (AMD EPYC), summing to 15 s.", "Together these used 2.2 vCPU-hours."]}}